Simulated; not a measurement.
{"property": "how strain changes a point defect's energies", "host": "3C-SiC", "formula": "SiC", "defect": "Co on a site of Si", "symbol": "Co_Si", "method": "Plane-wave PAW DFT, in a supercell of 256 sites with one k-point away from Γ, Gaussian smearing of 0.01 eV and no symmetry, at 0 K and without vibrations, dispersion or spin–orbit coupling. Each charge starts from its own lowest site, structure and spin, which a search of many sites, rebonded shapes and random moves had found in r²SCAN and HSE06, without strain. Other low shapes or spins were tried again here, and any that came lower was taken. HSE06 relaxed the atoms to 0.005 eV/Å without strain, and to 0.01 at each strain of the series. DD-r²SCAN and r²SCAN each moved the atoms again, without strain. Each method has its own lattice and elastic constants, and its cutoff's middle is 390 eV in HSE06, 570 eV in DD-r²SCAN and 570 eV in r²SCAN. DD-r²SCAN is a dielectric-dependent global hybrid on r²SCAN, whose 15.3% of exact exchange is the inverse of r²SCAN's optical permittivity. G₀W₀ gives only the slope of the host's gap, on r²SCAN's orbitals and lattice and among 6×6×6 k-points. Each relaxed cell was searched for lower electronic states, with an open shell's net spin held. A strained one starts from the unstrained structure and magnetic order, so another form may come lower under strain. Dipoles come from the stress less the perfect supercell's, averaged over the defect's own symmetry. Charged formation energies have Kumagai and Oba's correction, with r²SCAN's static permittivity and its slope in the strain. Their dipoles take the band edge's own slope, in place of the program's estimated offset.", "known_error": "Against measurements, and as a share of their mean size, HSE06 missed the volumes of 12 dopants in Si, Ge, GaAs and diamond by 20% on average, the pressure shifts of 16 levels in Si, Ge, GaAs and InP by 19%, and the traceless dipoles of 6 defects in Si and diamond by 26%, with every clear sign right. Most of those levels' shifts are largely the band's own. No other host was checked, and so no oxide or nitride.", "definitions": "Strain and stress are positive in tension. The conventional cell's a lies along x and its b in the plane of x and y, and tensors are listed as xx, yy, zz, yz, xz and xy. The elastic dipole is minus the formation energy's slope in the strain, with the atoms' chemical potentials fixed. The relaxation volume is that energy's slope in the pressure, where 1 Å³ is 6.24 meV/GPa. It's the crystal's change of volume at a fixed number of sites. An atom's listed neighbours are only its nearest, and may leave out bonds that are over about a tenth longer. A charged defect's values depend on where its electrons go, and have the Fermi level tied to the valence band's top unless they name the conduction band. Where a strain splits either edge, dipoles and slopes take its mean, while the series takes the highest valence state and the lowest conduction one. Under biaxial strain the crystal is a film on the named plane with a free face, and under uniaxial stress a bar along the named direction with free sides, both by linear elasticity. Planes or directions that are alike in HSE06 are listed apart where another method tells them apart. They may be alike only by chance. Otherwise that method's state has less symmetry, or a slight distortion was averaged away in HSE06, and then which of them is singled out is arbitrary. Slopes are for the printed orientation under each equivalent plane or direction. The series takes at each sign the one that lowers the energy most, as if the defect could turn. Each charge is oriented and turned by itself, so the difference of two charges' printed slopes needn't be a level's.", "notes": ["At the charge -1: Another spin lay close in the search, so the spin is uncertain.", "By the search it can also take the charge -2, at which it wasn't strained.", "In DD-r²SCAN and r²SCAN the dipole of the charge 0 has other axes than in HSE06, so that state has turned or taken another distortion.", "At a uniaxial strain of +1% in HSE06, the charge 0 may have changed its form, as its energy is 16 meV lower than the stresses account for."], "host_crystal": {"space_group": "F-43m", "a_b_c_Å": {"HSE06": [4.349, 4.349, 4.349], "DD-r²SCAN": [4.344, 4.344, 4.344], "r²SCAN": [4.357, 4.357, 4.357]}, "volume_per_atom_Å3": {"HSE06": 10.28, "DD-r²SCAN": 10.25, "r²SCAN": 10.34}, "bulk_modulus_GPa": {"HSE06": 232, "DD-r²SCAN": 235, "r²SCAN": 226}, "elastic_constants_in_HSE06_GPa": {"C11": 416, "C12": 140, "C44": 259}, "band_gap_eV": {"HSE06": 2.22, "DD-r²SCAN": 2.6, "r²SCAN": 1.72}, "gap_under_pressure_meV_per_GPa": {"HSE06": -2.6, "DD-r²SCAN": -1.9, "r²SCAN": -2.8, "G₀W₀": -0.7}, "dipole_to_add_per_unit_charge_for_the_conduction_band_in_HSE06_eV": [-0.6, -0.6, -0.6, 0.0, 0.0, 0.0]}, "states": [{"charge": 1, "net_spin_μB": 0, "structure_in_HSE06": {"point_group_within_0.04_Å": "-43m", "in_words": "One Co has 4 C at 1.87 Å, and lies on a site of Si, which in the perfect crystal has 4 neighbours at a mean 1.88 Å.", "nearest_atoms_Å": ["Co 0.00 0.00 0.00", "C 1.08 1.08 1.08", "C 1.08 -1.08 -1.08", "C -1.08 1.08 -1.08", "C -1.08 -1.08 1.08"]}, "Bader_charges_and_volumes_in_HSE06": "Co +0.81 e and 9.4 Å³; the perfect host's C -2.86 e and 16.3 Å³; the perfect host's Si +2.86 e and 4.3 Å³", "elastic_dipole_eV": {"HSE06": [-1.0, -1.0, -1.0, 0.0, 0.0, 0.0], "DD-r²SCAN": [-0.9, -0.9, -0.9, 0.0, 0.0, 0.0], "r²SCAN": [-0.4, -0.4, -0.4, 0.0, 0.0, 0.0]}, "relaxation_volume_Å3": {"HSE06": -0.7, "DD-r²SCAN": -0.6, "r²SCAN": -0.3}, "relaxation_volume_with_the_Fermi_level_at_the_conduction_band_Å3": {"HSE06": -1.1, "DD-r²SCAN": -0.9, "r²SCAN": -0.8}, "slopes_of_the_formation_energy": {"meV_per_%_of_biaxial_strain": {"(0 0 1), (0 1 0), (1 0 0)": {"HSE06": 14, "DD-r²SCAN": 12, "r²SCAN": 6}}, "meV_per_%_of_strain_under_uniaxial_stress": {"[1 1 0], [1 -1 0], [1 0 -1], [0 1 1], [0 1 -1], [1 0 1]": {"HSE06": 7, "DD-r²SCAN": 7, "r²SCAN": 3}}}}, {"charge": 0, "net_spin_μB": 1, "structure_in_HSE06": {"point_group_within_0.04_Å": "-42m", "in_words": "One Co has 4 C at 1.92 Å, and lies on a site of Si, which in the perfect crystal has 4 neighbours at a mean 1.88 Å. The largest moments, in μB, are 1.27 on Co.", "nearest_atoms_Å": ["Co 0.00 0.00 0.00", "C 1.09 1.15 1.09", "C 1.09 -1.15 -1.09", "C -1.09 1.15 -1.09", "C -1.09 -1.15 1.09"]}, "Bader_charges_and_volumes_in_HSE06": "Co +0.87 e and 9.7 Å³", "elastic_dipole_eV": {"HSE06": [-0.9, 7.1, -0.9, 0.0, 0.0, 0.0], "DD-r²SCAN": [-0.7, 3.4, 3.4, -4.1, 0.0, 0.0], "r²SCAN": [-1.3, 2.4, 2.4, -3.8, 0.0, 0.0]}, "relaxation_volume_Å3": {"HSE06": 1.2, "DD-r²SCAN": 1.4, "r²SCAN": 0.8}, "slopes_of_the_formation_energy": {"meV_per_%_of_biaxial_strain": {"(0 0 1)": {"HSE06": -68, "DD-r²SCAN": -5, "r²SCAN": 5}, "(0 1 0)": {"HSE06": 67, "DD-r²SCAN": -5, "r²SCAN": 5}, "(1 0 0)": {"HSE06": -68, "DD-r²SCAN": -73, "r²SCAN": -55}}, "meV_per_%_of_strain_under_uniaxial_stress": {"[1 1 0], [1 -1 0], [0 1 1]": {"HSE06": -36, "DD-r²SCAN": -2, "r²SCAN": 4}, "[1 0 -1], [1 0 1]": {"HSE06": 35, "DD-r²SCAN": -3, "r²SCAN": 2}, "[0 1 -1]": {"HSE06": -36, "DD-r²SCAN": -78, "r²SCAN": -65}}}}, {"charge": -1, "net_spin_μB": 4, "structure_in_HSE06": {"point_group_within_0.04_Å": "-42m", "in_words": "One Co has 4 C at 1.99 Å, and lies on a site of Si, which in the perfect crystal has 4 neighbours at a mean 1.88 Å. The largest moments, in μB, are 2.79 on Co, 0.14 on C, 0.14 on C and 0.14 on C.", "nearest_atoms_Å": ["Co 0.00 0.00 0.00", "C 1.14 1.14 1.16", "C 1.14 -1.14 -1.16", "C -1.14 1.14 -1.16", "C -1.14 -1.14 1.16"]}, "Bader_charges_and_volumes_in_HSE06": "Co +1.05 e and 9.9 Å³", "elastic_dipole_eV": {"HSE06": [4.8, 4.8, 6.9, 0.0, 0.0, 0.0], "DD-r²SCAN": [4.8, 4.8, 7.3, 0.0, 0.0, 0.0], "r²SCAN": [4.0, 4.0, 6.3, 0.0, 0.0, 0.0]}, "relaxation_volume_Å3": {"HSE06": 3.8, "DD-r²SCAN": 3.8, "r²SCAN": 3.4}, "relaxation_volume_with_the_Fermi_level_at_the_conduction_band_Å3": {"HSE06": 4.2, "DD-r²SCAN": 4.1, "r²SCAN": 3.8}, "slopes_of_the_formation_energy": {"meV_per_%_of_biaxial_strain": {"(0 0 1)": {"HSE06": -48, "DD-r²SCAN": -48, "r²SCAN": -40}, "(0 1 0), (1 0 0)": {"HSE06": -85, "DD-r²SCAN": -90, "r²SCAN": -77}}, "meV_per_%_of_strain_under_uniaxial_stress": {"[1 1 0], [1 -1 0]": {"HSE06": -26, "DD-r²SCAN": -25, "r²SCAN": -21}, "[1 0 -1], [0 1 1], [0 1 -1], [1 0 1]": {"HSE06": -45, "DD-r²SCAN": -48, "r²SCAN": -41}}}}], "levels": [{"transition": "(+1/0)", "above_the_valence_band_eV": {"HSE06": 0.98, "DD-r²SCAN": 1.12, "r²SCAN": 0.92}, "growth_of_its_distance_from_the_valence_band_meV_per_GPa": {"HSE06": 12, "DD-r²SCAN": 13, "r²SCAN": 7}, "growth_of_its_distance_from_the_conduction_band_meV_per_GPa": {"HSE06": -14, "DD-r²SCAN": -15, "r²SCAN": -10}}, {"transition": "(0/-1)", "above_the_valence_band_eV": {"HSE06": 1.31, "DD-r²SCAN": 1.42, "r²SCAN": 1.42}, "growth_of_its_distance_from_the_valence_band_meV_per_GPa": {"HSE06": 16, "DD-r²SCAN": 15, "r²SCAN": 16}, "growth_of_its_distance_from_the_conduction_band_meV_per_GPa": {"HSE06": -19, "DD-r²SCAN": -17, "r²SCAN": -19}}], "agreement_of_the_methods": "Each of the defect's volumes and slopes has 3 methods. Of the 20 that aren't close to zero, they differ on the sign of 4 (the biaxial slope for the charge 0 on (0 0 1), the biaxial slope for the charge 0 on (0 1 0), the uniaxial slope for the charge 0 on [1 1 0] and the uniaxial slope for the charge 0 on [1 0 -1]), and their range is a median 33% of the largest size. They agree on the order of the charges' volumes.", "series_in_HSE06": {"hydrostatic_pressure": {"volume_change_%": [-1.5, 0.0, 1.5], "pressure_GPa": [3.59, 0.0, -3.38], "band_gap_eV": [2.214, 2.224, 2.232], "charge_+1": {"change_in_formation_energy_meV": [-15, 0, 15], "the_same_at_the_conduction_band_meV": [-25, 0, 23], "mean_distance_from_Co_to_its_4_nearest_C_Å": [1.856, 1.866, 1.875]}, "charge_0": {"change_in_formation_energy_meV": [25, 0, -28], "mean_distance_from_Co_to_its_4_nearest_C_Å": [1.909, 1.923, 1.937]}, "charge_-1": {"change_in_formation_energy_meV": [82, 0, -82], "mean_distance_from_Co_to_its_4_nearest_C_Å": [1.974, 1.985, 1.996]}, "(+1/0)_above_the_valence_band_eV": [1.023, 0.983, 0.94], "(0/-1)_above_the_valence_band_eV": [1.367, 1.309, 1.255]}, "biaxial_strain_on_(0 0 1)_unless_another_is_named": {"strain_%": [-2.0, -1.0, 0.0, 1.0, 2.0], "stress_GPa": [-9.89, -4.78, 0.0, 4.47, 8.65], "volume_change_per_unit_strain": 1.33, "band_gap_eV": [2.02, 2.123, 2.224, 2.052, 1.89], "rise_of_the_valence_top_beyond_its_mean_slope_meV": [89, 42, 0, 77, 153], "what_spin–orbit_coupling_would_add_to_that_rise_meV": [-1, -1, 0, -5, -6], "charge_+1": {"change_in_formation_energy_meV": [46, 25, 0, 87, 166], "the_same_at_the_conduction_band_meV": [-157, -76, 0, -84, -167], "mean_distance_from_Co_to_its_4_nearest_C_Å": [1.849, 1.857, 1.866, 1.874, 1.883]}, "charge_0": {"plane": ["(0 1 0)", "(0 1 0)", null, "(0 0 1)", "(0 0 1)"], "change_in_formation_energy_meV": [-161, -73, 0, -72, -150], "mean_distance_from_Co_to_its_4_nearest_C_Å": [1.899, 1.911, 1.923, 1.936, 1.95]}, "charge_-1": {"plane": ["(0 0 1)", "(0 0 1)", null, "(0 1 0)", "(0 1 0)"], "change_in_formation_energy_meV": [-10, 2, 0, -170, -348], "mean_distance_from_Co_to_its_4_nearest_C_Å": [1.966, 1.975, 1.985, 1.996, 2.007]}, "(+1/0)_above_the_valence_band_eV": [0.775, 0.884, 0.983, 0.824, 0.666], "(0/-1)_above_the_valence_band_eV": [1.46, 1.385, 1.309, 1.211, 1.112]}, "uniaxial_stress_along_[1 1 0]_unless_another_is_named": {"strain_%": [-1.0, 0.0, 1.0], "stress_GPa": [-5.02, 0.0, 4.76], "volume_change_per_unit_strain": 0.7, "band_gap_eV": [2.122, 2.224, 2.128], "rise_of_the_valence_top_beyond_its_mean_slope_meV": [70, 0, 40], "what_spin–orbit_coupling_would_add_to_that_rise_meV": [-6, 0, -4], "charge_+1": {"change_in_formation_energy_meV": [60, 0, 45], "the_same_at_the_conduction_band_meV": [-42, 0, -51], "mean_distance_from_Co_to_its_4_nearest_C_Å": [1.861, 1.866, 1.87]}, "charge_0": {"direction": ["[1 0 -1]", null, "[1 1 0]"], "change_in_formation_energy_meV": [-39, 0, -73], "mean_distance_from_Co_to_its_4_nearest_C_Å": [1.916, 1.923, 1.932]}, "charge_-1": {"direction": ["[1 1 0]", null, "[1 0 -1]"], "change_in_formation_energy_meV": [-48, 0, -89], "mean_distance_from_Co_to_its_4_nearest_C_Å": [1.98, 1.985, 1.99]}, "(+1/0)_above_the_valence_band_eV": [0.883, 0.983, 0.865], "(0/-1)_above_the_valence_band_eV": [1.301, 1.309, 1.293]}}, "run_times": ["HSE06 relaxation and search for lower states of the perfect supercell, in the DFT code (256 atoms): 32 s on one H200.", "HSE06 relaxation and search for lower states, in the DFT code, 4 runs (256 atoms): 63 to 83 s each on one H100.", "HSE06 relaxations and searches for lower states under strain of the perfect supercell, in the DFT code, 3 runs (256 atoms): 46 to 72 s each on one H200.", "HSE06 relaxations and searches for lower states under strain of the perfect supercell, in the DFT code, 2 runs (256 atoms): 42 to 48 s each on one H100.", "HSE06 relaxations and searches for lower states under strain, in the DFT code, 3 runs (256 atoms): 256 to 384 s each on one H100.", "r²SCAN relaxation and search for lower states of the perfect supercell, in the DFT code (256 atoms): 160 s on 8 vCPUs (AMD EPYC).", "r²SCAN relaxation, in the DFT code, 2 runs (256 atoms): 236 to 309 s each on 8 vCPUs (AMD EPYC).", "HSE06 relaxation, in the DFT code, 2 runs (256 atoms): 16 to 42 s each on one H100.", "DD-r²SCAN relaxation and search for lower states of the perfect supercell, in the DFT code (256 atoms): 44 s on one H200.", "DD-r²SCAN relaxation and search for lower states, in the DFT code, 3 runs (256 atoms): 88 to 159 s each on one H100.", "r²SCAN relaxation and search for lower states, in the DFT code, 3 runs (256 atoms): 450 to 3,247 s each on 8 vCPUs (AMD EPYC, Intel Xeon)."]}